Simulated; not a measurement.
{"material": "perovskite NdInO₃, stress-free", "wanted": "its energy against competing phases", "series": ["perovskite NdMO₃, stress-free: M changes", "perovskite AInO₃, stress-free: A changes"], "method": "Plane-wave PAW DFT in VASP 6.6.1 (a patched build, r10), at 0 K and without spin, in a neutral periodic cell, Nd₄In₄O₁₂. It has a cutoff of 600 eV, mostly the GW potentials, a correction for Pulay stress, and 16 k-points, moved a quarter of a step off Γ. The 4f shell of Nd is held in the core. The learned potential PET-MAD searched for distortions from 34 shaken starts, and PBEsol relaxed its lowest minimum. Each functional relaxed the atoms and the lattice itself, and went on downhill wherever a vibration at Γ was unstable, alone or with a strain, whose stiffness was taken from the learned potential. So only distortions with this cell's period were tried. Each other phase has its own search and relaxations, in a cell and on a k-mesh of its own. The ilmenite-type and 4H hexagonal cells had no test of their vibrations in DFT. HSE06's energies are for the r²SCAN+rVV10 structures, as PBEsol's on a fine k-mesh plus the hybrid's change from it on a coarse one.", "definitions": "A formula unit is that of the undoped host, NdInO₃, with its share of any added or missing atoms. Energies have no zero-point or thermal part, and no surfaces. A cell's framework is the bonds of the cations on In's sites, up to 1.3 times each one's mean length. The cell counts as its phase while it keeps most of the ideal framework's bonds, gains few others, and keeps roughly its shape, so it may be tilted, distorted, or rebuilt around a dopant. Coordinations are Hoppe's effective ones.", "known_errors": ["These energies have no check against measurements for such oxides.", "In four cases, finer k-meshes moved these energies by up to 1.5 meV per formula unit (6% of that difference), and HSE06's by up to 4 meV (1% of that one).", "The learned potential slightly favours polar forms. Of the first 135 cells that were searched again from another seed, two ended lower, by 1 and 4 meV per formula unit. "], "doubts": ["Some of these results are doubtful; see the notes after them."], "the ilmenite-type phase's energy over the perovskite one's, in meV per formula unit": {"r²SCAN+rVV10": 488.5, "PBEsol": 380.4, "LDA": 447.8, "methods_agree_on_the_sign": "yes"}, "the 4H hexagonal phase's energy over the perovskite one's, in meV per formula unit": {"r²SCAN+rVV10": 617.1, "PBEsol": 505.6, "LDA": 586.9, "HSE06": 475.1, "methods_agree_on_the_sign": "yes"}, "each_phase_in_r²SCAN+rVV10": {"perovskite": {"space_group": "Pnma", "a_b_c_A": [4.085, 4.085, 4.07], "volume_per_formula_unit_A3": 67.83, "mean_bond_A_and_coordination": {"Nd": [2.443, 6.1], "In": [2.161, 6.0]}, "framework's_bonds": {"ideal": 24, "lost": 0, "new": 0}, "largest_shift_from_an_ideal_site_A": 0.75, "HSE06_gap_eV": 4.33}, "ilmenite-type": {"space_group": "R-3", "a_b_c_A": [5.762, 5.762, 15.112], "volume_per_formula_unit_A3": 72.43, "mean_bond_A_and_coordination": {"Nd": [2.372, 5.7], "In": [2.197, 5.9]}, "framework's_bonds": {"ideal": 12, "lost": 0, "new": 0}, "largest_shift_from_an_ideal_site_A": 0.13, "HSE06_gap_eV": 4.52}, "4H hexagonal": {"space_group": "P31c", "a_b_c_A": [5.743, 5.743, 10.331], "volume_per_formula_unit_A3": 73.77, "mean_bond_A_and_coordination": {"Nd": [2.402, 5.8], "In": [2.176, 5.8]}, "framework's_bonds": {"ideal": 24, "lost": 0, "new": 0}, "largest_shift_from_an_ideal_site_A": 1.1, "HSE06_gap_eV": 4.36}}, "notes_on_the_results": {"doubts": ["From some starts the learned potential relaxed the 4H hexagonal cell into another structure, which it put about 244 meV per formula unit lower, so that cell is probably only metastable."]}, "run_times": ["a search with the learned potential PET-MAD, 3 runs (10 to 20 atoms): 32 to 191 s each on 16 vCPUs (AMD EPYC).", "PBEsol relaxation in VASP, 7 runs (10 to 20 atoms): 77 to 284 s each on 16 vCPUs (AMD EPYC).", "PBEsol forces on displaced atoms in VASP, 2 runs (20 atoms): 711 to 843 s each on 16 vCPUs (AMD EPYC).", "r²SCAN+rVV10 relaxation in VASP, 3 runs (10 to 20 atoms): 241 to 899 s each on 16 vCPUs (AMD EPYC, Intel Xeon).", "PBEsol permittivity and Born charges by perturbation theory in VASP, 2 runs (20 atoms): 1,032 to 1,091 s each on 16 vCPUs (AMD EPYC, Intel Xeon).", "r²SCAN+rVV10 forces on displaced atoms in VASP, 2 runs (20 atoms): 798 to 936 s each on 16 vCPUs (AMD EPYC).", "r²SCAN+rVV10 relaxation under constant forces in VASP (20 atoms): 642 s on 16 vCPUs (Intel Xeon).", "r²SCAN+rVV10 levels on a fine mesh in VASP (20 atoms): 293 s on 16 vCPUs (Intel Xeon).", "PBEsol relaxation under constant forces in VASP (20 atoms): 178 s on 16 vCPUs (AMD EPYC).", "PBEsol levels on a fine mesh in VASP, 4 runs (10 to 20 atoms): 102 to 184 s each on 16 vCPUs (AMD EPYC).", "LDA relaxation in VASP, 3 runs (10 to 20 atoms): 65 to 264 s each on 16 vCPUs (AMD EPYC, Intel Xeon).", "LDA forces on displaced atoms in VASP (20 atoms): 481 s on 16 vCPUs (AMD EPYC).", "LDA permittivity and Born charges by perturbation theory in VASP (20 atoms): 844 s on 16 vCPUs (AMD EPYC).", "LDA relaxation under constant forces in VASP (20 atoms): 176 s on 16 vCPUs (AMD EPYC).", "LDA levels on a fine mesh in VASP (20 atoms): 227 s on 16 vCPUs (AMD EPYC).", "HSE06 single point in VASP, 3 runs (10 to 20 atoms): 531 to 934 s each on 32 vCPUs (AMD EPYC, Intel Xeon).", "dielectric-dependent hybrid single point in VASP (20 atoms): 635 s on 32 vCPUs (Intel Xeon).", "a relaxation with the learned potential PET-MAD (20 atoms): 36 s on 8 vCPUs (AMD EPYC)."]}